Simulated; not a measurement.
{"series": "Ordered monolayers: R–PO(OH)₂ → RPO₃H* + ½ H₂; bare Ag(111); 4.63 molecules per nm²", "what_changes": "the tail", "about": "These values are gathered from the members' own records, and the series may have further members that aren't given here. A pair of members is compared in the methods that have both. The methods disagree on it if two put it in opposite orders, each by more than any stated margin, and it's otherwise too close to tell if one is within that margin. Signs are counted likewise. A percentage is null where the mean size is within the margin. Agreement between methods doesn't show that they're right.", "quantities": [{"quantity": "the energy of the equation, per molecule, in eV", "methods_and_checks": ["Plane-wave PAW DFT in VASP 6.6.1, at 0 K with no vibrations. rev-vdW-DF2 relaxed the structures, and r²SCAN+rVV10, optB88-vdW and BEEF-vdW are single points on those. These calculations missed our marks against measured monolayers, as their changes of work function are off by 69 to 87%, mostly too negative, and their energies are unchecked. A second, harder search of 55 random layers found a packing over 0.1 eV lower for 3 of them, by up to 0.3 eV (16%). It moved their changes of work function, which depend strongly on the packing, by about 0.14 eV (12%) on average, and by up to 1.6 eV."], "members": [{"member": "R = ethyl", "rev-vdW-DF2": -1.13, "r²SCAN+rVV10": -1.43, "optB88-vdW": -1.36, "BEEF-vdW": -0.69}, {"member": "R = butyl", "rev-vdW-DF2": -1.29, "r²SCAN+rVV10": -1.59, "optB88-vdW": -1.58, "BEEF-vdW": -0.81}, {"member": "R = phenyl", "rev-vdW-DF2": -1.47, "r²SCAN+rVV10": -1.79, "optB88-vdW": -1.77, "BEEF-vdW": -0.94}, {"member": "R = benzyl", "rev-vdW-DF2": -1.48, "r²SCAN+rVV10": -1.79, "optB88-vdW": -1.82, "BEEF-vdW": -0.97}, {"member": "R = octyl", "rev-vdW-DF2": -1.62, "r²SCAN+rVV10": -1.94, "optB88-vdW": -2.06, "BEEF-vdW": -1.07}, {"member": "R = 11-aminoundecyl", "rev-vdW-DF2": -1.98, "r²SCAN+rVV10": -2.33, "optB88-vdW": -2.55, "BEEF-vdW": -1.3}, {"member": "R = 11-hydroxyundecyl", "rev-vdW-DF2": -1.98, "r²SCAN+rVV10": -2.33, "optB88-vdW": -2.55, "BEEF-vdW": -1.32}, {"member": "R = undec-10-enyl", "rev-vdW-DF2": -1.85, "r²SCAN+rVV10": -2.19, "optB88-vdW": -2.38, "BEEF-vdW": -1.23}, {"member": "R = undecyl", "rev-vdW-DF2": -1.88, "r²SCAN+rVV10": -2.21, "optB88-vdW": -2.43, "BEEF-vdW": -1.25}, {"member": "R = 12,12,12-trifluorododecyl", "rev-vdW-DF2": -2.01, "r²SCAN+rVV10": -2.39, "optB88-vdW": -2.63, "BEEF-vdW": -1.35}, {"member": "R = biphenyl-4-yl", "rev-vdW-DF2": -1.74, "r²SCAN+rVV10": -2.07, "optB88-vdW": -2.17, "BEEF-vdW": -1.13}, {"member": "R = dodecyl", "rev-vdW-DF2": -1.96, "r²SCAN+rVV10": -2.29, "optB88-vdW": -2.54, "BEEF-vdW": -1.31}, {"member": "R = octadecyl", "rev-vdW-DF2": -2.48, "r²SCAN+rVV10": -2.81, "optB88-vdW": -3.28, "BEEF-vdW": -1.66}], "agreement": {"margin": 0.1, "all methods": {"on_each_member's_sign": {"agree": 13, "disagree": 0}, "on_each_pair's_order": {"agree": 60, "disagree": 0, "too_close_to_tell": 18}}, "r²SCAN+rVV10 against rev-vdW-DF2": {"on_each_member's_sign": {"agree": 13, "disagree": 0}, "on_each_pair's_order": {"agree": 66, "disagree": 0, "too_close_to_tell": 12}, "mean_difference": -0.33, "mean_absolute_difference_as_percent_of_the_mean_size": 18.8, "mean_absolute_difference_in_changes_between_members_as_percent_of_their_mean_size": 6.0}, "optB88-vdW against rev-vdW-DF2": {"on_each_member's_sign": {"agree": 13, "disagree": 0}, "on_each_pair's_order": {"agree": 67, "disagree": 0, "too_close_to_tell": 11}, "mean_difference": -0.481, "mean_absolute_difference_as_percent_of_the_mean_size": 27.3, "mean_absolute_difference_in_changes_between_members_as_percent_of_their_mean_size": 45.3}, "BEEF-vdW against rev-vdW-DF2": {"on_each_member's_sign": {"agree": 13, "disagree": 0}, "on_each_pair's_order": {"agree": 60, "disagree": 0, "too_close_to_tell": 18}, "mean_difference": 0.603, "mean_absolute_difference_as_percent_of_the_mean_size": 34.3, "mean_absolute_difference_in_changes_between_members_as_percent_of_their_mean_size": 28.0}}}, {"quantity": "the change of work function, in eV", "methods_and_checks": ["Plane-wave PAW DFT in VASP 6.6.1, at 0 K with no vibrations. rev-vdW-DF2 relaxed the structures, and r²SCAN+rVV10, optB88-vdW and BEEF-vdW are single points on those. These calculations missed our marks against measured monolayers, as their changes of work function are off by 69 to 87%, mostly too negative, and their energies are unchecked. A second, harder search of 55 random layers found a packing over 0.1 eV lower for 3 of them, by up to 0.3 eV (16%). It moved their changes of work function, which depend strongly on the packing, by about 0.14 eV (12%) on average, and by up to 1.6 eV."], "members": [{"member": "R = ethyl", "rev-vdW-DF2": -0.87, "r²SCAN+rVV10": -0.78, "optB88-vdW": -0.8, "BEEF-vdW": -0.61}, {"member": "R = butyl", "rev-vdW-DF2": -0.81, "r²SCAN+rVV10": -0.71, "optB88-vdW": -0.76, "BEEF-vdW": -0.56}, {"member": "R = phenyl", "rev-vdW-DF2": -0.82, "r²SCAN+rVV10": -0.74, "optB88-vdW": -0.78, "BEEF-vdW": -0.59}, {"member": "R = benzyl", "rev-vdW-DF2": -0.09, "r²SCAN+rVV10": 0.01, "optB88-vdW": -0.03, "BEEF-vdW": 0.12}, {"member": "R = octyl", "rev-vdW-DF2": -0.81, "r²SCAN+rVV10": -0.72, "optB88-vdW": -0.81, "BEEF-vdW": -0.57}, {"member": "R = 11-aminoundecyl", "rev-vdW-DF2": -1.64, "r²SCAN+rVV10": -1.6, "optB88-vdW": -1.64, "BEEF-vdW": -1.4}, {"member": "R = 11-hydroxyundecyl", "rev-vdW-DF2": -0.3, "r²SCAN+rVV10": -0.24, "optB88-vdW": -0.3, "BEEF-vdW": -0.07}, {"member": "R = undec-10-enyl", "rev-vdW-DF2": -0.43, "r²SCAN+rVV10": -0.35, "optB88-vdW": -0.43, "BEEF-vdW": -0.21}, {"member": "R = undecyl", "rev-vdW-DF2": -0.72, "r²SCAN+rVV10": -0.66, "optB88-vdW": -0.72, "BEEF-vdW": -0.5}, {"member": "R = 12,12,12-trifluorododecyl", "rev-vdW-DF2": 0.77, "r²SCAN+rVV10": 0.84, "optB88-vdW": 0.78, "BEEF-vdW": 1.0}, {"member": "R = biphenyl-4-yl", "rev-vdW-DF2": -0.94, "r²SCAN+rVV10": -0.85, "optB88-vdW": -0.91, "BEEF-vdW": -0.69}, {"member": "R = dodecyl", "rev-vdW-DF2": -0.81, "r²SCAN+rVV10": -0.72, "optB88-vdW": -0.78, "BEEF-vdW": -0.57}, {"member": "R = octadecyl", "rev-vdW-DF2": -0.81, "r²SCAN+rVV10": -0.71, "optB88-vdW": -0.76, "BEEF-vdW": -0.56}], "agreement": {"margin": 0.3, "all methods": {"on_each_member's_sign": {"agree": 10, "disagree": 0, "too_close_to_tell": 3}, "on_each_pair's_order": {"agree": 47, "disagree": 0, "too_close_to_tell": 31}}, "r²SCAN+rVV10 against rev-vdW-DF2": {"on_each_member's_sign": {"agree": 11, "disagree": 0, "too_close_to_tell": 2}, "on_each_pair's_order": {"agree": 47, "disagree": 0, "too_close_to_tell": 31}, "mean_difference": 0.0808, "mean_absolute_difference_as_percent_of_the_mean_size": 10.7, "mean_absolute_difference_in_changes_between_members_as_percent_of_their_mean_size": 3.6}, "optB88-vdW against rev-vdW-DF2": {"on_each_member's_sign": {"agree": 11, "disagree": 0, "too_close_to_tell": 2}, "on_each_pair's_order": {"agree": 47, "disagree": 0, "too_close_to_tell": 31}, "mean_difference": 0.0262, "mean_absolute_difference_as_percent_of_the_mean_size": 3.5, "mean_absolute_difference_in_changes_between_members_as_percent_of_their_mean_size": 5.2}, "BEEF-vdW against rev-vdW-DF2": {"on_each_member's_sign": {"agree": 10, "disagree": 0, "too_close_to_tell": 3}, "on_each_pair's_order": {"agree": 47, "disagree": 0, "too_close_to_tell": 31}, "mean_difference": 0.236, "mean_absolute_difference_as_percent_of_the_mean_size": 31.3, "mean_absolute_difference_in_changes_between_members_as_percent_of_their_mean_size": 3.0}}}]}